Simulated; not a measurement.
{"formula": "LaMg4Pt", "space_group": "Pmma", "property": "orbital make-up of the electronic states", "method": {"name": "r²SCAN, with Löwdin's projections of the states", "program": "our DFT code", "known_error": "In our tests on 61 crystals, our DFT code and VASP agreed within 0.05 eV on a centre and 1 point on a share nine times in ten, but another choice of orbitals often changes a share by 10 to 60% of itself, and typically moves a centre by 0.1 eV, or by 0.3 for an early metal's d and 0.7 for a metal's p."}, "notes": ["Our DFT code projects the states on free atoms' orbitals, made orthogonal by Löwdin's method, and our own script averages over energy, so counts and shares are approximate.", "A shell's centre is the mean energy of the middle 80% of its filled states, over all its element's atoms, and its marks are the means around their 10% and 90% points. Its count includes its share of the bonds, so a formally empty shell has one too.", "Energies are from the Fermi level, and states are counted down to −12 eV, or −17 for La 5d. A shell may have gaps between its marks, so its centre is a mean and needn't be a level. Weight in a distant band can pull a mark far out, and the centre too.", "Densities of states are of both spins, and are converged to about 5%, except beside narrow peaks and in dips. Those at the Fermi level are averaged over about 0.1 eV, so beside a steep edge they take in its tail.", "The d shell of La is wide enough to take in part of the neighbours' states, so its weight in the filled states and at the Fermi level can be too high.", "The f shell of La is empty in the free atom, so its count is mixed in from other states, and its weight in the filled states and at the Fermi level depends much on the projection.", "These states are calculated without spin–orbit coupling, which would split Pt 5d."], "caution": "Some of these results are doubtful; see the notes after them.", "structure": {"cell": {"a": 8.705, "b": 4.305, "c": 7.572}, "sites": [["La", "2e", 0.25, 0, 0.4051], ["Mg", "2a", 0, 0, 0], ["Mg", "2f", 0.25, 0.5, 0.039], ["Mg", "4j", 0.0648, 0.5, 0.7044], ["Pt", "2e", 0.25, 0, 0.7955]], "relaxed_in": "r²SCAN", "starting_structure": "a guess, made by putting other elements into a known structure and scaling its cell"}, "values": {"filled_shells": {"La 5d": {"electrons_per_atom": 2.8, "centre_eV": -1.45, "lower_mark_eV": -3.8, "upper_mark_eV": -0.2}, "La 4f": {"electrons_per_atom": 0.1, "centre_eV": -1.31, "lower_mark_eV": -3.7, "upper_mark_eV": -0.1}, "Pt 5d": {"electrons_per_atom": 9.4, "centre_eV": -3.53, "lower_mark_eV": -4.1, "upper_mark_eV": -2.5}}, "states_at_the_fermi_level_per_eV_per_atom": 0.69, "mean_states_per_eV_per_atom_in_ranges_from_the_fermi_level": {"−1.5 to 0 eV": 0.5, "−0.3 to 0 eV": 0.6, "0 to 0.3 eV": 0.67, "0 to 1.5 eV": 0.56}, "shares_at_the_fermi_level_percent": {"La 5d": 42, "Pt 5d": 4, "La 4f": 4, "the rest": 50}, "states_at_the_fermi_level_per_eV_per_atom_of_its_element": {"La 5d": 1.74, "La 4f": 0.15, "Pt 5d": 0.18}}, "ground_state": {"method": "r²SCAN", "program": "our DFT code", "energy_above_hull_meV_per_atom": 20, "magnetic_order": "none"}, "notes_on_the_results": {"notes": ["Within 1.5 eV of the Fermi level the density of states, per eV and atom and averaged over about 0.1 eV, is highest (0.79) at +1.20 eV. Within 1.5 eV of the Fermi level it is lowest (0.40) at the lower end of that range.", "The rest of the states lies in shells that aren't named, such as most elements' outer s, or in no orbital, as between the atoms. At the Fermi level it is so large that the named shells are a poor description. Most metals' empty p shells aren't projected on, so their neighbours' counts and shares take in part of that weight."]}, "run_times": {"this_property": ["Our DFT code, r²SCAN single point with density of states (12 atoms, 160 k-points, 1,080-point k-mesh for the density of states): 27 s on 16 vCPUs (AMD EPYC)."]}}